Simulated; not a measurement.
{"series": "Local modes of an atom on a site of Ga in crystalline InGaZnO₄, with Ga and Zn ordered in rows", "what_changes": "the atom, with its charge", "about": "These values are gathered from the members' own records, and the series may have further members that aren't given here. A pair of members is compared in the methods that have both. The methods disagree on it if two put it in opposite orders, each by more than any stated margin, and it's otherwise too close to tell if one is within that margin. Signs are counted likewise. A percentage is null where the mean size is within the margin. Agreement between methods doesn't show that they're right.", "quantities": [{"quantity": "the harmonic wavenumber of the highest local vibrational mode of the defect's light atoms and their neighbours, in cm⁻¹", "methods_and_checks": ["Plane-wave PAW DFT in VASP, by finite displacements, in cells of 64 to 224 sites. Each method relaxes the defect itself, on one fixed lattice. A mode counts as local only outside the host's phonon bands, so a defect with none may still vibrate faster than one whose mode lies in a gap between them. Another method's value is for the mode that is highest in r²SCAN, though it may not be that method's own highest. It's r²SCAN's value times their ratio, which may be from a smaller cell or fewer k-points. A small v is a vacancy. For modes of heavier atoms, r²SCAN passed a check against 45 measured lines in semiconductors, with none in an oxide. It found no mode for one. Its harmonic values of the rest were 2.0% off on average and 9% at worst, and its changes between defects in one host were 8% off, with the right sign in 269 of the 270 that were over 3%. HSE06 was about 2% off, and PBEsol and RPBE 3 to 4% too low."], "members": [{"member": "Al_Ga(0)", "note": "In r²SCAN it lies 2% above the host's phonon bands, but so near them that the longest longitudinal optical waves, which the cell lacks, may reach it. The light atom with the largest share is Al (25%), which is nearest to O at 1.80 Å and O at 1.82 Å.", "r²SCAN": 714.0, "HSE06": 716.0, "PBEsol": 687.0, "RPBE": 713.0}, {"member": "Si_Ga(+1)", "note": "In r²SCAN it lies 29% above the host's phonon bands. The light atom with the largest share is Si (42%), which is nearest to O at 1.64 Å and O at 1.66 Å.", "r²SCAN": 897.0, "HSE06": 906.0, "PBEsol": 860.0, "RPBE": 882.0}], "agreement": {"margin": 10.0, "all methods": {"on_each_member's_sign": {"agree": 2, "disagree": 0}, "on_each_pair's_order": {"agree": 1, "disagree": 0}}, "HSE06 against r²SCAN": {"on_each_member's_sign": {"agree": 2, "disagree": 0}, "on_each_pair's_order": {"agree": 1, "disagree": 0}, "mean_difference": 5.5, "mean_absolute_difference_as_percent_of_the_mean_size": 0.7, "mean_absolute_difference_in_changes_between_members_as_percent_of_their_mean_size": 3.8}, "PBEsol against r²SCAN": {"on_each_member's_sign": {"agree": 2, "disagree": 0}, "on_each_pair's_order": {"agree": 1, "disagree": 0}, "mean_difference": -32.0, "mean_absolute_difference_as_percent_of_the_mean_size": 4.0, "mean_absolute_difference_in_changes_between_members_as_percent_of_their_mean_size": 5.5}, "RPBE against r²SCAN": {"on_each_member's_sign": {"agree": 2, "disagree": 0}, "on_each_pair's_order": {"agree": 1, "disagree": 0}, "mean_difference": -8.0, "mean_absolute_difference_as_percent_of_the_mean_size": 1.0, "mean_absolute_difference_in_changes_between_members_as_percent_of_their_mean_size": 7.7}}}]}